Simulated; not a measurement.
{"formula": "Hf4GeP7", "space_group": "Pm", "property": "orbital make-up of the electronic states", "method": {"name": "r²SCAN, with Löwdin's projections of the states", "program": "our DFT code", "known_error": "In our tests on 61 crystals, our DFT code and VASP agreed within 0.05 eV on a centre and 1 point on a share nine times in ten, but another choice of orbitals often changes a share by 10 to 60% of itself, and typically moves a centre by 0.1 eV, or by 0.3 for an early metal's d and 0.7 for a metal's p."}, "notes": ["Our DFT code projects the states on free atoms' orbitals, made orthogonal by Löwdin's method, and our own script averages over energy, so counts and shares are approximate.", "A shell's centre is the mean energy of the middle 80% of its filled states, over all its element's atoms, and its marks are the means around their 10% and 90% points. Its count includes its share of the bonds, so a formally empty shell has one too.", "Energies are from the Fermi level, and states are counted down to −17 eV. A shell may have gaps between its marks, so its centre is a mean and needn't be a level. Weight in a distant band can pull a mark far out, and the centre too.", "Densities of states are of both spins, and are converged to about 5%, except beside narrow peaks and in dips. Those at the Fermi level are averaged over about 0.1 eV, so beside a steep edge they take in its tail.", "The rest of the states lies in shells that aren't named, such as most elements' outer s, or in no orbital, as between the atoms. Most metals' empty p shells aren't projected on, so their neighbours' counts and shares take in part of that weight.", "These states are calculated without spin–orbit coupling, which would split Hf 5d."], "values": {"filled_shells": {"Hf 5d": {"electrons_per_atom": 3.1, "centre_eV": -3.6, "lower_mark_eV": null, "upper_mark_eV": -1.0}, "Ge 4s": {"electrons_per_atom": 1.3, "centre_eV": -8.84, "lower_mark_eV": -13.3, "upper_mark_eV": -2.7}, "Ge 4p": {"electrons_per_atom": 2.7, "centre_eV": null, "lower_mark_eV": null, "upper_mark_eV": -1.1}, "P 3p": {"electrons_per_atom": 3.6, "centre_eV": -3.76, "lower_mark_eV": -7.8, "upper_mark_eV": -1.3}}, "states_at_the_fermi_level_per_eV_per_atom": 0.15, "mean_states_per_eV_per_atom_in_ranges_from_the_fermi_level": {"−1.5 to 0 eV": 0.36, "−0.3 to 0 eV": 0.2, "0 to 0.3 eV": 0.11, "0 to 1.5 eV": 0.19}, "shares_at_the_fermi_level_percent": {"P 3p": 47, "Hf 5d": 34, "Ge 4p": 4, "Ge 4s": 2, "the rest": 13}, "states_at_the_fermi_level_per_eV_per_atom_of_its_element": {"Hf 5d": 0.15, "Ge 4s": 0.035, "Ge 4p": 0.071, "P 3p": 0.12}}, "structure": {"cell": {"a": 6.464, "b": 3.508, "c": 8.79, "beta": 90.3}, "sites": [["Hf", "1a", 0, 0, 0], ["Hf", "1a", 0.5001, 0, 0.1818], ["Hf", "1b", 0.0572, 0.5, 0.5142], ["Hf", "1b", 0.5561, 0.5, 0.6794], ["Ge", "1a", 0.901, 0, 0.3007], ["P", "1a", 0.3712, 0, 0.4903], ["P", "1a", 0.3924, 0, 0.8836], ["P", "1a", 0.8718, 0, 0.7], ["P", "1b", 0.1705, 0.5, 0.8045], ["P", "1b", 0.1768, 0.5, 0.1966], ["P", "1b", 0.6669, 0.5, 0.3837], ["P", "1b", 0.6811, 0.5, 0.9881]], "relaxed_in": "r²SCAN", "starting_structure": "a guess, made by putting other elements into another crystal's structure, and relaxing or resizing it with learned potentials"}, "ground_state": {"method": "r²SCAN", "program": "our DFT code", "energy_above_hull_meV_per_atom": 46, "magnetic_order": "none"}, "notes_on_the_results": {"notes": ["Part of Ge 4p lies far down, among the s bands, which pull its lower mark down to −11.2 eV, and can pull its centre too, which comes out at −4.27 eV, so neither is given as a value.", "Part of Hf 5d lies far down, among the s bands, which pull its lower mark down to −9.9 eV, so that isn't given as a value.", "Within 1.5 eV of the Fermi level the density of states, per eV and atom and averaged over about 0.1 eV, is highest (0.56) at −1.45 eV. Within 1.5 eV of the Fermi level it is lowest (0.100) at +0.25 eV."]}, "run_times": {"this_property": ["Our DFT code, r²SCAN single point with density of states (12 atoms, 240 k-points, 1,520-point k-mesh for the density of states): 81 s on 16 vCPUs (AMD EPYC)."]}}